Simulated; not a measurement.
{"film": "amorphous In–Ga–Sn oxide (In:Ga:Sn = 1:1:1)", "defect": "an oxygen vacancy", "series": "Oxygen vacancies in amorphous In–Ga–Sn oxide (In:Ga:Sn = 1:1:1), from site to site", "method": "Plane-wave PAW DFT in our DFT code, at the one k-point (¼, ¼, ¼) and at the film's own fixed lattice. r²SCAN found the structures, with the middle of a smooth cutoff at 330 eV in the searches and then at 540 eV. HSE06, DD-PBE0 and HISS are single points at those structures, at 510 eV. DD-PBE0 has 1/ε∞ = 0.269 of exact exchange, by the film's calculated ε∞, and HISS is a double range-separated hybrid. An even number of electrons was relaxed without spin, and then tested for a lower magnetic state in r²SCAN, but in the hybrids only at saddles with a narrow gap. \"HSE06, relaxed\" is no single point, but has each structure converged again in HSE06. At each charge DFT relaxed starting structures about the site, and for a full shell that stayed there a learned potential proposed more. The lowest form at the site was taken, which needn't be the lowest in the cell. Where hops were searched, it then settled, step by step, into any lower minimum that it reaches with its electrons kept, either over less than 0.2 eV or, if that minimum is no hop away, by a way no higher than its lowest hop. Values are for the settled form unless they say otherwise. A vacancy lies at that O site of the perfect film which is left over when all O are matched to those by the least movement, so it can move while trapped electrons stay on some of the same metals. An ionised one often settles at another site, and its main level then includes that move. Annealing, which wasn't done, would let an ionised one find lower sites and the glass close up further about it, and so raise its levels. Where no other start held two electrons, some moved metals or an O by 1 to 3 Å to make room for them, and how fast such a form arises is unknown. A hop moves an O or H by over 1.5 Å to another site, or changes what an H is bonded to. It keeps any trapped electrons at every minimum and saddle on its way, and in r²SCAN has a barrier back of at least 0.15 eV. Its barrier is r²SCAN's highest saddle over the start, with no zero-point energy or correction for images. Where it has several, those within 0.1 eV of that one were tested too, and some lower ones, as where its prefactor is large. Its rate adds the waiting time over any of them that lengthens the wait by a quarter or more in some method. An untested one may still be the slowest. A rate is along that one way, and counts no time in any minimum but the start. A hop's end may fall further. A single hop may be undone, so these aren't the activation energies of diffusion. Climbing-image nudged elastic bands (NEBs) ran towards the likeliest neighbouring minima. A saddle was sought at each hump, and any that converged was relaxed down both sides, until saddles, or NEBs with no hump, joined the two ends, or a few rounds had run. The lowest hops found are given, with each sort of end in turn. Rates are from harmonic transition-state theory with quantum modes and no thermal expansion, times Skodje and Truhlar's tunnelling factor for a parabolic barrier. A prefactor is one saddle's rate divided by exp(−barrier/kT), so it includes the zero-point energy, which the barrier leaves out. Every method's rate has r²SCAN's prefactor, in which any other mode within 15 cm⁻¹ of zero counts as 15. The modes are the whole cell's, at the lower cutoff. Structures and charges are r²SCAN's. A metal counts as bonded to O and to H within 2.65 and 2.45 Å for In, 2.35 and 2.2 Å for Ga and 2.6 and 2.35 Å for Sn. A bond to O is broken or made if it passes that by 0.15 Å on both sides. Coordinates are in Å from the O, the vacant site, the H or the middle of two H.", "film's_making": "The film is modelled by 6 cubic and periodic cells of 152 atoms, with no surface and no hydrogen of their own. They're fully oxidised (In at +3, Ga at +3, Sn at +4), so no cation dopes them, and they have no carriers. A learned potential cooled each from a melt, at 30 K/ps from 1,900 to 700 K, at no pressure. Its cations began mixed at random, and cells so small can't show whether they would separate. r²SCAN relaxed the cells to zero pressure, though a cube keeps a shear stress, mostly of 1 to 2 GPa, and aged them: it put a vacancy (neutral, and +2) or a proton at each O, or a hydride beside each metal atom, relaxed, undid that and relaxed again, and kept forms that were over 0.04 eV lower with no O–O or metal–metal bond. A wider search can still find lower ones. A sputtered or ALD film isn't made so, and its structure may differ.", "known_errors": "A random sample of defects was repeated, across some tens of amorphous oxides of In or Sn with various other cations. At the same structures, 55 r²SCAN barriers differed in VASP by 0.04 eV (root mean square; 5% of their mean). Against the RPA at the same structures, 227 barriers differed by 14% of their mean in r²SCAN, 8% in HSE06, 7% in DD-PBE0 and 18% in HISS (root mean squares). On average r²SCAN's were 7% lower, and HISS's 7% higher. The following tests are of the same methods in amorphous In–Ga–Zn oxides, and not in this film. At 34 sites r²SCAN's search was repeated with twice the effort and another seed. Of their 50 lowest barriers, 37 stayed within 0.05 eV. The rest moved by a median of 24%, and three several-fold, mostly as the defect began in another form. At the full cutoff and with opposite finite differences, 12 hops' r²SCAN prefactors moved by 0.08 of a decade (root mean square; 20%), but the harmonic approximation itself wasn't tested. Converged again in cells eight times as large, in r²SCAN at the lower cutoff, 61 barriers moved by 0.10 eV (root mean square; 12% of their mean), and most where the defect rearranges the film widely. Nine more had saddles whose filled level lay over r²SCAN's conduction edge or within 0.3 eV of it, and at least four of those ionised. Even with their electrons kept at the defect, the nine fell by 25% on average (17% in HSE06 at those structures), and two by over 75%. ", "lab_check": "Nothing that this method gives for defects in this film has been checked against measurements. Against six measured amorphous oxides with Sn or Mg, HSE06's gaps were on average 31% too narrow, and HISS's and DD-PBE0's 12 and 15% off (root mean squares). What follows is of the same method in oxides of In, Ga and Zn alone. We found no measured barrier or rate that is known to be this defect's, so these values are unchecked. Models of films' anneals and transistors' drift that were built on like calculations have missed their tests against measurements.", "cell": {"atoms": "In19 Ga19 Sn19 O95", "side_Å": 12.55, "film's_density_g/cm³": 6.24}, "site": "cell 2, site 73 (InGaSn), an O that was chosen at random, apart from its cell's others, but its defect then led to a lower form of the cell, in which it needn't be a typical one", "charges": [{"charge": "+2", "start": {"vacant_O_site_in_the_perfect_film": {"its_metals_(and_how_many_O_each_has)": "Ga at 1.85 Å (4 O), Sn at 2.04 Å (5 O), In at 2.13 Å (6 O)", "Bader_charge_e": -1.3, "electron's_potential_energy_over_the_mean_at_O_eV": 0.19}}, "search": "11 relaxations at neighbouring places, 36 NEBs and 41 saddles", "hops": [{"hop": "the vacancy moves", "saddles_on_the_way": 3, "at_the_highest": "a rearrangement on the way", "film's_change": {"furthest_move": "O by 2.84 Å", "move_over_0.5_Å": "5 O, 1 Ga and 1 Sn", "bonds_broken": "1 In–O, 1 Ga–O and 2 Sn–O", "bonds_made": "1 In–O, 1 Ga–O and 2 Sn–O"}, "saddle": {"its_unstable_mode_moves_most": "Ga", "moving_O's_metals": "In at 2.15 Å (5 O), Sn at 2.19 Å (6 O), In at 2.26 Å (6 O)", "atoms_within_3.5_Å_of_the_moving_O_xyz": "O 0.00 0.00 0.00; In -0.81 -0.99 1.73; Sn 1.39 -1.37 -0.98; In -2.03 0.37 -0.93; Ga 0.06 2.45 0.03; O 2.74 -0.34 0.12; O -2.64 -0.81 0.64; O -1.72 2.30 -0.04; O 1.57 -0.11 -2.52; O -0.15 -2.11 -2.13; O 1.07 -0.56 2.76; O 0.89 2.54 -1.57; O -1.27 1.04 -2.76; O 1.70 -2.93 0.28; Ga 2.37 1.46 -2.06", "imaginary_wavenumber_cm⁻¹": 104}, "end": {"metals_about_the_emptied_site": "InGaSn"}, "end_over_the_start_eV": {"r²SCAN": 0.07, "HSE06": 0.07, "DD-PBE0": 0.06, "HISS": 0.0, "HSE06, relaxed": 0.08}, "barrier_eV": {"r²SCAN": 1.13, "HSE06": 1.11, "DD-PBE0": 1.11, "HISS": 1.09, "HSE06, relaxed": 1.11}, "barrier's_range_across_methods": {"eV": 0.04, "percent_of_their_mean": 4}, "zero-point_change_eV": -0.01, "other_saddles_that_slow_it": [{"over_r²SCAN's_highest_eV": {"r²SCAN": -0.08, "HSE06": -0.09, "DD-PBE0": -0.09, "HISS": -0.1}, "imaginary_wavenumber_cm⁻¹": 50, "zero-point_change_eV": 0.0, "prefactor_THz": {"100 °C": 33.0, "250 °C": 39.0, "400 °C": 41.0}}], "rates": {"100 °C": {"prefactor_THz": 210.0, "log10_of_the_rate_per_second": {"r²SCAN": -1.2, "HSE06": -0.8, "DD-PBE0": -0.8, "HISS": -0.5, "HSE06, relaxed": -0.8}, "range_in_decades": 0.7}, "250 °C": {"prefactor_THz": 240.0, "log10_of_the_rate_per_second": {"r²SCAN": 3.1, "HSE06": 3.4, "DD-PBE0": 3.4, "HISS": 3.7, "HSE06, relaxed": 3.4}, "range_in_decades": 0.5}, "400 °C": {"prefactor_THz": 250.0, "log10_of_the_rate_per_second": {"r²SCAN": 5.5, "HSE06": 5.7, "DD-PBE0": 5.7, "HISS": 5.9, "HSE06, relaxed": 5.7}, "range_in_decades": 0.4}}, "notes": ["Its rates count the other saddle given too, while the barrier and the prefactor beside them are those of r²SCAN's highest alone. A height over it is from single points at both saddles, as the search left them, with spin tested only at a narrow gap. Relaxed HSE06 takes HSE06's."]}, {"hop": "the vacancy moves", "saddles_on_the_way": 4, "at_the_highest": "a rearrangement on the way", "film's_change": {"furthest_move": "O by 3.15 Å", "move_over_0.5_Å": "13 O, 4 Ga, 2 In and 3 Sn", "bonds_broken": "3 In–O, 5 Ga–O and 2 Sn–O", "bonds_made": "3 In–O, 5 Ga–O and 2 Sn–O"}, "saddle": {"its_unstable_mode_moves_most": "O", "moving_O's_metals": "Ga at 1.91 Å (5 O), Sn at 2.17 Å (6 O), In at 2.32 Å (6 O)", "atoms_within_3.5_Å_of_the_moving_O_xyz": "O 0.00 0.00 0.00; Ga -0.33 -0.57 -1.79; Sn 0.49 -1.68 1.29; In -0.35 1.52 1.72; O 0.63 -2.27 -0.74; Ga 2.01 1.33 -0.78; O 0.99 2.40 0.35; O 0.80 0.03 2.59; O -1.67 0.70 -2.08; O 2.52 -1.42 1.08; O -1.84 2.45 0.52; Ga -2.66 1.63 -0.82; O 2.98 -0.19 -1.36; O 0.81 0.10 -3.26; O -1.30 -2.26 2.17; O -2.39 -2.43 -0.64", "imaginary_wavenumber_cm⁻¹": 99}, "end": {"metals_about_the_emptied_site": "Ga3"}, "end_over_the_start_eV": {"r²SCAN": 0.31, "HSE06": 0.32, "DD-PBE0": 0.33, "HISS": 0.44, "HSE06, relaxed": 0.33}, "barrier_eV": {"r²SCAN": 1.15, "HSE06": 1.34, "DD-PBE0": 1.4, "HISS": 1.78, "HSE06, relaxed": 1.34}, "barrier's_range_across_methods": {"eV": 0.63, "percent_of_their_mean": 45}, "zero-point_change_eV": -0.1, "rates": {"100 °C": {"prefactor_THz": 2800.0, "log10_of_the_rate_per_second": {"r²SCAN": -0.1, "HSE06": -2.6, "DD-PBE0": -3.4, "HISS": -8.6, "HSE06, relaxed": -2.6}, "range_in_decades": 8.5}, "250 °C": {"prefactor_THz": 1900.0, "log10_of_the_rate_per_second": {"r²SCAN": 4.2, "HSE06": 2.4, "DD-PBE0": 1.8, "HISS": -1.9, "HSE06, relaxed": 2.4}, "range_in_decades": 6.1}, "400 °C": {"prefactor_THz": 1600.0, "log10_of_the_rate_per_second": {"r²SCAN": 6.6, "HSE06": 5.2, "DD-PBE0": 4.7, "HISS": 1.9, "HSE06, relaxed": 5.2}, "range_in_decades": 4.7}}, "notes": ["Its prefactor is unusually large, as the modes are much softer at the saddle. The harmonic rate may be too high, or another of its saddles may limit it."]}, {"hop": "the vacancy moves", "saddles_on_the_way": 4, "at_the_highest": "a rearrangement on the way", "film's_change": {"furthest_move": "O by 3.14 Å", "move_over_0.5_Å": "6 O, 1 Ga and 1 Sn", "bonds_broken": "4 In–O, 1 Ga–O and 3 Sn–O", "bonds_made": "2 In–O, 1 Ga–O and 2 Sn–O"}, "saddle": {"its_unstable_mode_moves_most": "O", "moving_O's_metals": "Ga at 1.85 Å (4 O), Sn at 2.20 Å (6 O), In at 2.49 Å (6 O), In at 2.58 Å (5 O)", "atoms_within_3.5_Å_of_the_moving_O_xyz": "O 0.00 0.00 0.00; Ga -0.73 1.18 -1.22; Sn 1.68 -1.25 0.67; In 0.92 2.05 1.07; In -1.56 -1.91 0.77; O 0.09 -1.74 1.91; O 1.64 -1.81 -1.29; O 2.15 0.55 1.71; O -0.54 2.76 -0.34; O -2.53 0.95 -1.55; O -0.07 1.12 -2.95", "imaginary_wavenumber_cm⁻¹": 89}, "end": {"metals_about_the_emptied_site": "In2Sn"}, "end_over_the_start_eV": {"r²SCAN": 1.08, "HSE06": 0.92, "DD-PBE0": 0.91, "HISS": 0.77, "HSE06, relaxed": 0.94}, "barrier_eV": {"r²SCAN": 1.37, "HSE06": 1.29, "DD-PBE0": 1.3, "HISS": 1.28, "HSE06, relaxed": 1.29}, "barrier's_range_across_methods": {"eV": 0.08, "percent_of_their_mean": 7}, "zero-point_change_eV": 0.0, "other_saddles_that_slow_it": [{"over_r²SCAN's_highest_eV": {"r²SCAN": -0.06, "HSE06": -0.14, "DD-PBE0": -0.15, "HISS": -0.26}, "imaginary_wavenumber_cm⁻¹": 78, "zero-point_change_eV": 0.03, "prefactor_THz": {"100 °C": 63.0, "250 °C": 88.0, "400 °C": 100.0}}], "rates": {"100 °C": {"prefactor_THz": 210.0, "log10_of_the_rate_per_second": {"r²SCAN": -4.3, "HSE06": -3.1, "DD-PBE0": -3.2, "HISS": -3.0, "HSE06, relaxed": -3.2}, "range_in_decades": 1.3}, "250 °C": {"prefactor_THz": 260.0, "log10_of_the_rate_per_second": {"r²SCAN": 1.0, "HSE06": 1.9, "DD-PBE0": 1.9, "HISS": 2.1, "HSE06, relaxed": 1.9}, "range_in_decades": 1.0}, "400 °C": {"prefactor_THz": 280.0, "log10_of_the_rate_per_second": {"r²SCAN": 3.9, "HSE06": 4.7, "DD-PBE0": 4.7, "HISS": 4.9, "HSE06, relaxed": 4.7}, "range_in_decades": 0.9}}, "notes": ["Its rates count the other saddle given too, while the barrier and the prefactor beside them are those of r²SCAN's highest alone. A height over it is from single points at both saddles, as the search left them, with spin tested only at a narrow gap. Relaxed HSE06 takes HSE06's."]}]}, {"charge": "0", "start": {"vacant_O_site_in_the_perfect_film": {"its_metals_(and_how_many_O_each_has)": "Ga at 1.85 Å (4 O), Sn at 2.04 Å (5 O), In at 2.13 Å (6 O)", "Bader_charge_e": -1.3, "electron's_potential_energy_over_the_mean_at_O_eV": 0.19}, "trapped_electrons": {"of_the_highest_filled_level": "Sn with 3 O has 28% (and gains 1.03 e), In with 5 O has 5% (and gains 0.15 e)", "closest_of_those_metals": "Sn–In at 3.01 Å, against 3.53 in the perfect film"}}, "search": "12 relaxations at neighbouring places, 14 NEBs and 17 saddles", "ionising": "It can give electrons to the conduction band. In r²SCAN the lowest such way found has its top 0.81 eV over the start. That is only an upper bound, and has no rate, since the band lies well over its true edge at this k-point.", "hops": "None with a converged saddle and its electrons trapped all the way was found within about 3.5 eV, which doesn't show that there is none.", "notes": ["The search went on past any minimum in which its electrons stayed on the same two metals, or in the same lone pair of a Sn, Sb or Ge, and counted that as its own site."]}], "note_on_the_runs": "A run of rough relaxations has up to four, with the time of all and the steps of the longest.", "run_times": ["rough r²SCAN relaxations of a search, in our DFT code, 14 runs (151 atoms): 125 to 1,351 s each on 4 vCPUs (AMD EPYC, AMD EPYC 9755, Intel Xeon).", "rough r²SCAN bands, with their saddles and descents, in our DFT code, 118 runs (151 atoms): 198 to 7,055 s each on 4 vCPUs (AMD EPYC, AMD EPYC 9755, Intel Xeon).", "r²SCAN saddle search and single point, in our DFT code, 4 runs (151 atoms): 167 to 257 s each on 8 vCPUs (AMD EPYC, AMD EPYC 9755, Intel Xeon).", "single points in HSE06, DD-PBE0, HISS, with the search for lower states, in our DFT code, 6 runs (151 atoms): 37 to 54 s each on one H100.", "HSE06 saddle search and single point, in our DFT code, 3 runs (151 atoms): 31 to 36 s each on one H100.", "r²SCAN relaxation and single point, in our DFT code, 3 runs (151 atoms): 180 to 478 s each on 8 vCPUs (AMD EPYC, Intel Xeon).", "HSE06 relaxation and single point, in our DFT code, 3 runs (151 atoms): 25 to 32 s each on one H100.", "the whole cell's rough r²SCAN force constants, by finite differences, in our DFT code, 6 runs (151 atoms): 126 to 166 s each on one H100.", "single points in r²SCAN, HSE06, DD-PBE0, HISS, with the search for lower states, in our DFT code, 4 runs (151 atoms): 38 to 57 s each on one H100."]}